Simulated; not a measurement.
{"formula": "RbEu2Cl6", "space_group": "P-31m", "property": "band gap", "method": {"name": "HSE06, without phonons or spin–orbit coupling", "program": "dft", "known_error": "In our tests HSE06 and r²SCAN disagreed on which magnets are half-metals, as on Co₂MnSi and Co₂FeSi, and we have no test of one spin's gap against measurement."}, "notes": ["HSE06 exaggerates a metal's splitting of the spins, and can make a half-metal of one that really has no such gap, or no moments.", "The calculation keeps the crystal's symmetry, so it could miss a gap that needs orbitals or charges to order, or atoms to pair.", "The remaining notes are on the crystal's structure and ground state.", "r²SCAN can make the volume of a compound of divalent Eu 5% too small."], "caution": "Some of these results are doubtful; see the notes after them.", "structure": {"cell": {"a": 7.316, "c": 6.577}, "sites": [["Rb", "1a", 0, 0, 0], ["Eu", "2d", "1/3", "2/3", 0.5], ["Cl", "6k", 0.3732, 0, 0.267]], "relaxed_in": "r²SCAN+rVV10", "starting_structure": "a guess, made by putting other elements into another crystal's structure, and relaxing or resizing it with learned potentials"}, "values": {"band_gap_eV": 0.0, "gap_of_one_spin_eV": 7.11}, "ground_state": {"method": "r²SCAN+rVV10", "program": "dft", "energy_above_hull_meV_per_atom": 33, "band_gap_eV": 0.0, "magnetic_order": "ferromagnetic", "kind_of_order_is_decided_in_this_method": false}, "notes_on_the_results": {"notes": ["The bands touch, cross or nearly do, so any gap is under 0.05 eV.", "The band edges aren't followed once the gap has closed, so how far the bands overlap or have crossed is unknown.", "It is a half-metal in HSE06: the minority spin has a gap of 7.11 eV, with the Fermi level about 2.9 eV above the gap's lower edge.", "HSE06's state is the lower of two that were found with the d or f orbitals filled differently, by 73 meV per atom.", "In r²SCAN+rVV10 it is a half-metal too.", "The remaining notes are on the crystal's structure and ground state.", "The magnetic order is undecided, since the lowest states are too close to rank with confidence.", "r²SCAN puts europium's filled 4f states too high, which often closes a gap, and then makes its magnetic order unreliable. In that functional the crystal's electrons nearly fill whole bands, so the real one may well be a semiconductor.", "r²SCAN+rVV10 can choose the wrong magnetic order in a metal."]}, "run_times": {"this_property": ["HSE06 single point with band energies (9 atoms, 4×4×4 k-mesh, bands at 12 k-points, spin-polarised): 5.6 min on 16 vCPUs (AMD EPYC).", "HSE06 single point with band energies (9 atoms, 4×4×4 k-mesh, bands at 12 k-points, spin-polarised): 3.5 min on 32 vCPUs (AMD EPYC).", "PBEsol+U single point, 5 runs (9 atoms, 12 k-points, spin-polarised): 9 to 66 s each on 4 vCPUs, summing to 2.6 min.", "PBEsol+U search for the lowest filling of the orbitals (9 atoms, 12 k-points, spin-polarised, light settings): 3.4 min on 4 vCPUs (AMD EPYC).", "PBEsol+U single point (9 atoms, 12 k-points, spin-polarised): 6 s on 4 vCPUs (Intel Xeon).", "Together these used 3.8 vCPU-hours."]}}